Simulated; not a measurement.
{"film": "amorphous In–Zn oxide (In:Zn = 1:1)", "defect": "one added Cl", "series": "Added Cl atoms in amorphous In–Zn oxide (In:Zn = 1:1), from site to site", "method": "Plane-wave PAW DFT in our DFT code, at the one k-point (¼, ¼, ¼) and at the film's own fixed lattice. r²SCAN found the structures, with the middle of a smooth cutoff at 330 eV in the searches and then at 540 eV. HSE06, DD-PBE0 and HISS are single points at those structures, at 510 eV. DD-PBE0 has 1/ε∞ = 0.248 of exact exchange, by the film's calculated ε∞, and HISS is a double range-separated hybrid. An even number of electrons was relaxed without spin, and then tested for a lower magnetic state in r²SCAN, but not in the hybrids. \"HSE06, relaxed\" is no single point, but has each structure converged again in HSE06. At each charge DFT relaxed starting structures about the site. Where a first round of those gave a form of the wanted sort, with an even number of electrons, a learned potential proposed more. The lowest form of that sort was taken, which needn't be the lowest in the cell. Where hops were searched, it then settled, step by step, into any lower minimum that it reaches with its charge kept, either over less than 0.2 eV or, if that minimum is no hop away, by a way no higher than its lowest hop. The film wasn't annealed about it. Only the ion Cl⁻ was searched, between the film's atoms or in the place of an O that it pushes out. The first starts lay within about 3.5 Å of the chosen O, and were followed wherever they relaxed to. A hop moves the defect by over 1.5 Å, or changes which anions are bonded to each other. It keeps its charge all the way, and in r²SCAN has a barrier back of at least 0.15 eV. Ways on which the charge leaves for a band weren't aimed at, and don't count. A move of under 2.5 Å counts only if the ion both loses a metal and gains one. Changing places with an O was hardly searched. A hop may only cross the void that it's in, and leaving that can take several times as much, so the lowest doesn't show how mobile it is. A hop's barrier is r²SCAN's highest saddle over the start, with no zero-point energy or correction for images. Where it has several, those within 0.1 eV of that one were tested too, and some lower ones, as where its prefactor is large. Its rate adds the waiting time over any of them that lengthens the wait by a quarter or more in some method. An untested one may still be the slowest. A rate is along that one way, and counts no time in any minimum but the start. A hop's end may fall further. A single hop may be undone, so these aren't the activation energies of diffusion. Climbing-image nudged elastic bands (NEBs) ran towards the likeliest neighbouring minima. A saddle was sought at each hump, and any that converged was relaxed down both sides, until saddles, or NEBs with no hump, joined the two ends, or a few rounds had run. The lowest hops found are given, with each sort of end in turn. Rates are from harmonic transition-state theory with quantum modes and no thermal expansion, times Skodje and Truhlar's tunnelling factor for a parabolic barrier. A prefactor is one saddle's rate divided by exp(−barrier/kT), so it includes the zero-point energy, which the barrier leaves out. Every method's rate has r²SCAN's prefactor, in which any other mode within 15 cm⁻¹ of zero counts as 15. The modes are the whole cell's, at the lower cutoff. Structures and charges are r²SCAN's. A way that was still unjoined after a few rounds of NEBs was dropped, unless those put it under every joined hop, in which case more were run. In, Ga and Zn count as bonded to O, F or N within 2.65, 2.35 and 2.5 Å, and to Cl within 0.35 more. Two anions are bonded within 2.1 Å, or 2.3 with Cl. A metal's count of O leaves out an added O₂. Its bond to O is broken or made if it passes that length by 0.15 Å on both sides.", "film's_making": "The film is modelled by 7 cubic, periodic and stoichiometric cells of 162 atoms, with no surface and no hydrogen of their own. A learned potential cooled each from a melt, at 10 K/ps from 1,900 to 700 K, at no pressure. 5 more of this film's cells were dropped for beginning to crystallise. r²SCAN relaxed the cells to zero pressure, though a cube keeps a shear stress of about 1 GPa, and aged them: it put a vacancy (neutral, and +2) or a proton at each O, or a hydride beside each metal atom, relaxed, undid that and relaxed again, and kept any form that was over 0.04 eV lower with no O–O or metal–metal bond. A wider search can still find lower ones. A sputtered or ALD film isn't made so, and its structure may differ.", "known_errors": "At 14 sites of seven such defects in two compositions, r²SCAN's search was repeated with about twice the starts and paths. Two, of F and Cl in an O's place, found lower starts and hadn't ended. Of the others' 14 lowest barriers, eight stayed within 0.05 eV, and six fell, by 3 to 23%, so a lower hop is often missed. Converged again in cells four times as large, in r²SCAN at the lower cutoff, 13 barriers moved by 0.06 eV (root mean square; 4% of their mean), and one of them by about 20%. Another, which moves 26 atoms, didn't converge there. At the same structures, 94 r²SCAN barriers, none of them O₂'s, differed in VASP by 0.05 eV (root mean square; 4% of their mean), and the oxide ion's by 9%. Against the RPA at the same structures, 131 barriers of F, Cl, N₂ and the oxide ion differed by 8% in r²SCAN, 4% in HSE06, 5% in DD-PBE0 and 14% in HISS (root mean squares, over their mean of 1.3 eV). These defects' prefactors weren't tested, and nor was the harmonic approximation.", "lab_check": "We know of no measured barrier or rate that is surely this defect's, so these values are unchecked.", "cell": {"atoms": "In36 Zn36 O90", "side_Å": 12.79, "film's_density_g/cm³": 6.32}, "site": "cell 5, site 97, an O that was chosen at random, apart from its cell's others", "charges": [{"charge": "−1", "start": {"it_is": "a chloride ion", "its_anions": [{"atom": "Cl", "its_metals_(and_how_many_O_each_has)": "In at 2.41 Å (5 O), Zn at 2.61 Å (4 O), Zn at 2.80 Å (4 O)", "Bader_charge_e": -0.68}]}, "search": "21 relaxations at neighbouring places, 34 NEBs and 12 saddles, some of which may be the same", "hops": [{"hop": "Cl moves to another place", "its_move_Å": 3.99, "its_metals": {"kept": "none", "lost": "InZn2", "gained": "In3"}, "saddles_on_the_way": 1, "film's_change": {"furthest_move": "Cl by 3.99 Å", "move_over_0.5_Å": "1 Cl, 11 O, 2 In and 2 Zn", "bonds_broken": "7 In–O and 6 Zn–O", "bonds_made": "6 In–O and 5 Zn–O"}, "saddle": {"its_unstable_mode_moves_most": "Cl", "its_anions": [{"atom": "Cl", "its_metals_(and_how_many_O_each_has)": "In at 2.53 Å (5 O), In at 2.65 Å (5 O), In at 2.79 Å (5 O), In at 2.88 Å (5 O), In at 2.92 Å (5 O)", "Bader_charge_e": -0.68}], "atoms_within_3.5_Å_of_the_moving_Cl_xyz": "Cl 0.00 0.00 0.00; In 1.89 -0.87 1.44; O 1.05 -1.09 -2.13; In -2.43 1.04 -0.06; In -0.73 -2.19 -1.56; O -1.82 0.93 1.96; In -0.05 0.56 -2.82; In 0.04 2.32 1.78; O 1.67 1.07 2.24; O -1.01 2.89 0.08; O -1.96 1.09 -2.10; O 0.31 -1.67 2.72; O -1.27 -3.16 0.29"}, "end": {"it_is": "a chloride ion", "its_anions": [{"atom": "Cl", "its_metals_(and_how_many_O_each_has)": "In at 2.45 Å (4 O), In at 2.63 Å (5 O), In at 2.66 Å (5 O)", "Bader_charge_e": -0.67}]}, "end_over_the_start_eV": {"r²SCAN": 1.97, "HSE06": 1.9, "DD-PBE0": 1.9, "HISS": 1.79, "HSE06, relaxed": 1.89}, "barrier_eV": {"r²SCAN": 2.46, "HSE06": 2.49, "DD-PBE0": 2.49, "HISS": 2.52, "HSE06, relaxed": 2.5}, "barrier's_range_across_methods": {"eV": 0.06, "percent_of_their_mean": 2}, "notes": ["It has no rates, as the start or the saddle has another imaginary mode, or the saddle none.", "Much of the cell rearranges on the way, so its barrier and prefactor may depend strongly on the cell's size."]}, {"hop": "Cl moves to another place", "its_move_Å": 2.93, "its_metals": {"kept": "In", "lost": "Zn2", "gained": "InZn2"}, "saddles_on_the_way": 2, "film's_change": {"furthest_move": "Cl by 2.92 Å", "move_over_0.5_Å": "1 Cl, 2 O, 1 Zn and 1 In", "bonds_broken": "2 In–O and 3 Zn–O", "bonds_made": "3 In–O and 2 Zn–O"}, "saddle": {"its_unstable_mode_moves_most": "Cl", "its_anions": [{"atom": "Cl", "its_metals_(and_how_many_O_each_has)": "In at 2.40 Å (4 O), Zn at 2.42 Å (4 O), In at 2.92 Å (5 O)", "Bader_charge_e": -0.67}], "atoms_within_3.5_Å_of_the_moving_Cl_xyz": "Cl 0.00 0.00 0.00; In -1.23 1.48 1.43; Zn 0.99 -2.20 0.18; O -0.79 0.98 -2.48; O 2.06 -1.35 -1.41; O 0.15 -2.13 1.93; In 1.22 0.06 -2.66; Zn -2.09 -0.37 -2.05; In -1.89 -1.92 1.79; O -1.43 -0.11 2.89; O 1.78 1.99 -1.84; O -0.74 3.16 0.39; In -0.08 2.93 -1.55", "imaginary_wavenumber_cm⁻¹": 76}, "end": {"it_is": "a chloride ion", "its_anions": [{"atom": "Cl", "its_metals_(and_how_many_O_each_has)": "Zn at 2.41 Å (3 O), Zn at 2.50 Å (4 O), In at 2.52 Å (4 O), In at 2.71 Å (5 O)", "Bader_charge_e": -0.67}]}, "end_over_the_start_eV": {"r²SCAN": 2.3, "HSE06": 2.38, "DD-PBE0": 2.38, "HISS": 2.38, "HSE06, relaxed": 2.4}, "barrier_eV": {"r²SCAN": 2.49, "HSE06": 2.55, "DD-PBE0": 2.55, "HISS": 2.55, "HSE06, relaxed": 2.56}, "barrier's_range_across_methods": {"eV": 0.08, "percent_of_their_mean": 3}, "zero-point_change_eV": 0.06, "rates": {"100 °C": {"prefactor_THz": 0.031, "log10_of_the_rate_per_second": {"r²SCAN": -23.1, "HSE06": -24.0, "DD-PBE0": -24.0, "HISS": -23.9, "HSE06, relaxed": -24.1}, "range_in_decades": 1.0}, "250 °C": {"prefactor_THz": 0.041, "log10_of_the_rate_per_second": {"r²SCAN": -13.3, "HSE06": -14.0, "DD-PBE0": -14.0, "HISS": -14.0, "HSE06, relaxed": -14.1}, "range_in_decades": 0.7}, "400 °C": {"prefactor_THz": 0.045, "log10_of_the_rate_per_second": {"r²SCAN": -7.9, "HSE06": -8.4, "DD-PBE0": -8.5, "HISS": -8.4, "HSE06, relaxed": -8.5}, "range_in_decades": 0.6}}}], "barriers_of_the_other_hops_that_were_found,_in_r²SCAN_at_the_lower_cutoff_eV": [2.64]}], "note_on_the_runs": "A run of rough relaxations has up to four, with the time of all and the steps of the longest.", "run_times": ["rough r²SCAN relaxations of a search, in our DFT code, 6 runs (163 atoms): 132 to 1,507 s each on 4 vCPUs (AMD EPYC, Intel Xeon).", "rough r²SCAN bands, with their saddles and descents, in our DFT code, 34 runs (163 atoms): 148 to 3,610 s each on 4 vCPUs (AMD EPYC, Intel Xeon).", "r²SCAN saddle search and single point, in our DFT code, 2 runs (163 atoms): 234 to 413 s each on 8 vCPUs (AMD EPYC, Intel Xeon).", "single points in HSE06, DD-PBE0, HISS, with the search for lower states, in our DFT code, 4 runs (163 atoms): 39 to 70 s each on one H100.", "HSE06 saddle search and single point, in our DFT code, 2 runs (163 atoms): 29 to 40 s each on one H100.", "r²SCAN relaxation and single point, in our DFT code, 2 runs (163 atoms): 199 to 358 s each on 8 vCPUs (AMD EPYC, Intel Xeon).", "HSE06 relaxation and single point, in our DFT code, 2 runs (163 atoms): 23 s each on one H100.", "the whole cell's rough r²SCAN force constants, by finite differences, in our DFT code, 3 runs (163 atoms): 190 to 213 s each on one H100."]}